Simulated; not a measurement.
{"series": "Adsorption of the compounds MCl5 on bare anatase TiO₂(101)", "what_changes": "the central atom M", "about": "These values are gathered from the members' own records, and the series may have further members that aren't given here. A pair of members is compared in the methods that have both. The methods disagree on it if two put it in opposite orders, each by more than any stated margin, and it's otherwise too close to tell if one is within that margin. Signs are counted likewise. A percentage is null where the mean size is within the margin. Agreement between methods doesn't show that they're right.", "quantities": [{"quantity": "adsorption energy, in eV", "methods_and_checks": ["Plane-wave PAW DFT, with one adsorbate in a periodic slab's cell. A learned potential proposed the poses, r²SCAN+rVV10 relaxed the best, and the other functionals took its lowest structure, which they relaxed again on metals and left as it was elsewhere, so another form may be lower in them. Each value is for the lowest structure found in which the adsorbate stays whole, counted from the clean slab and the free adsorbate, and is negative for binding. A member that reacted in every start, or in effect in its lowest structure, is missing. Reactions weren't searched for and no barrier was calculated, so a member with no remark on a lower product may be only metastable too. Members can also differ in their cell, as each one's coverage shows, and unlike surfaces in their slab's thickness and in how fully they're ended."], "members": [{"member": "NbCl5", "note": "0.9 per nm²; Nb bonded to the surface's O at 1.88 Å; the search also met a lower product of a reaction, at -2.51 eV in r²SCAN+rVV10; its class is unchecked against measurements", "r²SCAN+rVV10": -2.04, "rev-vdW-DF2": -1.64, "RPBE-D3": -1.56, "HSE06-D3": -2.34, "ωB97M-V": -2.16}, {"member": "MoCl5", "note": "0.9 per nm²; Mo bonded to the surface's O at 1.81 Å; its class is unchecked against measurements", "r²SCAN+rVV10": -2.1, "rev-vdW-DF2": -1.67, "RPBE-D3": -1.76, "HSE06-D3": -2.4, "ωB97M-V": -2.2}, {"member": "TaCl5", "note": "0.9 per nm²; Ta bonded to the surface's O at 1.99 Å; its class is unchecked against measurements", "r²SCAN+rVV10": -2.13, "rev-vdW-DF2": -1.73, "RPBE-D3": -1.64, "HSE06-D3": -2.39, "ωB97M-V": -2.22}, {"member": "WCl5", "note": "0.9 per nm²; W bonded to the surface's O at 1.83 Å; its class is unchecked against measurements", "r²SCAN+rVV10": -2.22, "rev-vdW-DF2": -1.8, "RPBE-D3": -1.64, "HSE06-D3": -2.53, "ωB97M-V": -2.32}], "agreement": {"margin": 0.05, "all methods": {"on_each_member's_sign": {"agree": 4, "disagree": 0}, "on_each_pair's_order": {"agree": 1, "disagree": 2, "too_close_to_tell": 3}}, "rev-vdW-DF2 against r²SCAN+rVV10": {"on_each_member's_sign": {"agree": 4, "disagree": 0}, "on_each_pair's_order": {"agree": 4, "disagree": 0, "too_close_to_tell": 2}, "mean_difference": 0.413, "mean_absolute_difference_as_percent_of_the_mean_size": 19.4, "mean_absolute_difference_in_changes_between_members_as_percent_of_their_mean_size": 19.3}, "RPBE-D3 against r²SCAN+rVV10": {"on_each_member's_sign": {"agree": 4, "disagree": 0}, "on_each_pair's_order": {"agree": 3, "disagree": 1, "too_close_to_tell": 2}, "mean_difference": 0.473, "mean_absolute_difference_as_percent_of_the_mean_size": 22.3, "mean_absolute_difference_in_changes_between_members_as_percent_of_their_mean_size": 128.1}, "HSE06-D3 against r²SCAN+rVV10": {"on_each_member's_sign": {"agree": 4, "disagree": 0}, "on_each_pair's_order": {"agree": 4, "disagree": 0, "too_close_to_tell": 2}, "mean_difference": -0.292, "mean_absolute_difference_as_percent_of_the_mean_size": 13.8, "mean_absolute_difference_in_changes_between_members_as_percent_of_their_mean_size": 26.3}, "ωB97M-V against r²SCAN+rVV10": {"on_each_member's_sign": {"agree": 4, "disagree": 0}, "on_each_pair's_order": {"agree": 4, "disagree": 0, "too_close_to_tell": 2}, "mean_difference": -0.103, "mean_absolute_difference_as_percent_of_the_mean_size": 4.8, "mean_absolute_difference_in_changes_between_members_as_percent_of_their_mean_size": 15.8}}}]}